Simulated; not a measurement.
{"reaction": "HfF4 + SiH2Cl2 → HfClF3 + SiH2ClF", "what": "Exchange of ligands in the gas: F on Hf changes places with Cl on the Si of SiH2Cl2.", "about": "One reaction of two uncharged molecules in the gas. The first is a precursor for atomic layer or chemical vapour deposition, a fragment of one or the product of its earlier exchanges, and the other a co-reactant, etchant, by-product or radical that it may meet. Such reactions run where doses overlap, and are only analogues of those on a surface. The reaction was listed by rule, so the same pair may react faster in another way, and its molecules may never have been made. Each is taken as a monomer, though some, such as BH3 and many of Al's, dimerise. Formulas show which atoms are joined, and no multiple bonds.", "method": {"program": "PySCF 2.15.1, in Gaussian basis sets with density fitting. Elements beyond Kr have scalar-relativistic core potentials, and lighter ones no relativity.", "search": "The learned potential OrbMol-v2 searched each molecule's shapes, conformers and spins. It sought the path from random guesses with the bonds half made, and by drawing the free molecules together, and followed each saddle down on both sides. Isomers of one complex are taken to interconvert freely.", "structures": "The lowest few forms of each molecule and the lowest path's saddles were relaxed in ωB97X-D3(BJ), in def2-TZVP with def2-SVP on C and H. So were that path's intermediates, and the reactants' complex and the deepest one where the potential binds them by over 34 kJ/mol, in one whole spin. That functional also gave the harmonic vibrations (by finite differences), the dipoles, the Mayer bond orders and the Hirshfeld charges, whose free atoms are spherical, spin-restricted Hartree–Fock ones.", "energies": "Single points on those structures in def2-TZVPD, with no counterpoise correction. ωB97M-V is the main method, and each molecule has the spin that is lowest in it. Open shells are unrestricted, and so is a singlet saddle, pair's complex or molecule with a partly filled d shell, where ωB97X-D3(BJ) finds that lower. Those states were tested for stability only in that functional, from which the others start. The d⁰ molecules of Cr, Ru and Os were tested too, unless a doubt says otherwise, but are taken as open shells only where all four functionals prefer that by 8 kJ/mol or more, since exact exchange favours it. Other singlet molecules are restricted and untested. r²SCAN has no exact exchange, and usually puts barriers too low. Spin–orbit coupling is left out, but for the levels of free O, OH and halogen atoms, which are from separate first-order PBE0 runs in our DFT code.", "CCSD(T)": "On restricted Hartree–Fock orbitals with a frozen core, in def2-TZVPP, plus MP2's change on going to def2-QZVPP. It isn't extrapolated to a complete basis. Transition metals' outer s and p shells, and the d shells of Ga to Br and In to I, are correlated in these valence bases with no counterpoise correction, which overbinds their saddles and complexes (by up to 26 kJ/mol, or 39%, in a few tests in MP2).", "thermal_terms": "Ideal gases at 1 bar, of rigid rotors with unscaled harmonic vibrations, each in one conformer. The entropy of modes under about 100 cm⁻¹ is damped by Grimme's formula. All the methods share these terms.", "rates": "Transition-state theory from the free reactants over each saddle, with Eckart's tunnelling. That is in series with their meeting, as hard spheres 5 Å across, and with the products' parting, by detailed balance with such a meeting (or for a single product, with its falling apart at kT/h). They're forward rates, in the limit of high pressure, with any complex in a steady state. An error of 10 kJ/mol changes one eightfold at 300 °C. The shared entropies' error can be tenfold too, and isn't in the spread."}, "known_errors": ["Against measurements on small molecules, ωB97M-V missed three of our five marks. Its reaction enthalpies are off by 7 kJ/mol on average (8%) in 27 cases with no transition metal, which passed, and by 20 (24%) in 14 with one, which missed. Its 16 rates of abstraction are off threefold on average, which passed. Its 12 other rates are off twentyfold, and their changes between like cases by 106%, which missed. The worst are its only two of transition metals: Ti(NMe2)4 with NH3 is ten million times too slow, for no known reason, and Fe(CO)4 with H2, which changes spin, 20,000 times too fast. Its 20 activation energies are off by 7 kJ/mol (42%), which missed. In that order CCSD(T), which lacks that Ti case, is off by 6%, 16%, elevenfold, eightfold and 21%. Four more cases have no calculated rate. Nearly all the rates are of silanes and germanes, and none is of Mo, W, Ru, Rh or Ir, nor of an exchange between centres, a silylation, an addition to an oxo or a transfer of O.", "In 47 random cases with a rate, most of them small, a separate search from other random starts gave one over ten times higher in 1 (2%), by 300,000 times, and over ten times lower in 2.", "DFT refines only the potential's lowest saddle for a stage, unless that fails. "], "molecules": {"HfF4": {"spin": "singlet", "reacting_bonds": ["Hf–F 1.90 Å, order 0.98"], "charges_e": ["Hf +1.07"], "dipole_D": 0.01, "symmetry_number": 12}, "SiH2Cl2": {"spin": "singlet", "reacting_bonds": ["Si–Cl 2.04 Å, order 1.18"], "charges_e": ["Si +0.35"], "dipole_D": 1.23, "symmetry_number": 2}, "HfClF3": {"spin": "singlet", "reacting_bonds": ["Hf–Cl 2.34 Å, order 1.08"], "charges_e": ["Hf +0.96"], "dipole_D": 0.05, "symmetry_number": 3}, "SiH2ClF": {"spin": "singlet", "reacting_bonds": ["Si–F 1.59 Å, order 1.11"], "charges_e": ["Si +0.44"], "dipole_D": 1.38, "symmetry_number": 1}}, "reaction_enthalpy_at_298_K_kJ_mol": {"ωB97M-V": -22.5, "PW6B95-D3(BJ)": -23.2, "PBE0-D3(BJ)": -19.7, "r²SCAN-D4": -23.0, "CCSD(T)": -26.3, "range": "6.6 kJ/mol, 29% of their mean size", "signs": "agree"}, "of_which_zero_point_kJ_mol": 1.1, "reaction_entropy_at_298_K_J_mol_K": 16.3, "ωB97M-V_reaction_free_energy_at_1_bar_kJ_mol": {"100 °C": -28.5, "200 °C": -29.9, "300 °C": -31.3, "400 °C": -32.6}, "paths": [{"whole_spin": "singlet", "tries": 216, "path": "The lowest found. A lower one may exist.", "stages": [{"saddle_between": "the reactants' complex and the products' complex, by descents in DFT", "imaginary_mode_cm-1": "163i", "enthalpy_over_the_free_reactants_at_298_K_kJ_mol": {"ωB97M-V": 23.5, "PW6B95-D3(BJ)": 23.9, "PBE0-D3(BJ)": 29.3, "r²SCAN-D4": 24.3, "CCSD(T)": 27.7, "range": "5.8 kJ/mol, 23% of their mean size", "signs": "agree"}, "of_which_zero_point_kJ_mol": 3.8, "entropy_at_298_K_J_mol_K": -157.4, "parting": ["Hf–F 2.16 Å, order 0.38", "Si–Cl 2.42 Å, order 0.57"], "forming": ["Hf–Cl 2.50 Å, order 0.63", "Si–F 1.80 Å, order 0.61"], "charge_on_the_first_reactants_atoms_e": -0.04, "structure_Å": "Hf 0.00 0.00 0.00; F 0.13 0.04 1.89; F -1.40 1.25 -0.32; F -0.75 -1.62 -0.65; F 1.98 -0.86 -0.11; Cl 4.50 1.13 -2.08; Si 3.24 -0.31 -1.27; H 4.22 -0.86 -0.30; H 2.80 -1.16 -2.38; Cl 1.51 1.36 -1.46"}], "lowest_complexes_found": [{"what": "the products' complex", "enthalpy_over_the_free_reactants_at_298_K_kJ_mol": {"ωB97M-V": -59.5, "PW6B95-D3(BJ)": -57.8, "PBE0-D3(BJ)": -50.6, "r²SCAN-D4": -57.7, "range": "8.9 kJ/mol, 16% of their mean size", "signs": "agree"}, "entropy_at_298_K_J_mol_K": -137.5, "parting": ["Hf–F 2.39 Å, order 0.18", "Si–Cl 3.25 Å, order 0.07"], "forming": ["Hf–Cl 2.38 Å, order 0.95", "Si–F 1.64 Å, order 0.88"], "charge_on_the_first_reactants_atoms_e": -0.06}]}], "rates": {"°C": [100, 200, 300, 400], "log10_rate_constant_cm3_per_molecule_and_s": {"ωB97M-V": [-18.0, -17.2, -16.7, -16.3], "PW6B95-D3(BJ)": [-18.1, -17.3, -16.7, -16.3], "PBE0-D3(BJ)": [-18.8, -17.9, -17.2, -16.7], "r²SCAN-D4": [-18.1, -17.3, -16.8, -16.3], "CCSD(T)": [-18.6, -17.7, -17.1, -16.6], "range": [0.8, 0.7, 0.5, 0.4]}, "ωB97M-V_log10_chance_per_collision": [-8.4, -7.7, -7.2, -6.8], "ωB97M-V_limited_at_300_°C_by": "a saddle", "ωB97M-V_tunnelling_factor_at_the_highest_saddle": [1.0, 1.0, 1.0, 1.0]}, "run_times": ["search over shapes, conformers and spins, with the learned potential OrbMol-v2, 4 runs (5 atoms): 13 to 23 s each on 4 vCPUs (AMD EPYC, Intel Xeon).", "ωB97X-D3(BJ) relaxations and vibrations, and single points in four functionals, in PySCF, 2 runs (5 atoms): 80 to 116 s each on 8 vCPUs (AMD EPYC).", "ωB97X-D3(BJ) relaxations and vibrations, and single points in four functionals, in PySCF, 2 runs (5 atoms): 51 to 66 s each on 4 vCPUs (AMD EPYC).", "search for a reaction's path, with the learned potential OrbMol-v2, 2 runs (10 atoms): 217 to 446 s each on 16 vCPUs (AMD EPYC, Intel Xeon).", "ωB97X-D3(BJ) saddle search and vibrations, and single points in four functionals, in PySCF (10 atoms): 1,987 s on 8 vCPUs (Intel Xeon).", "ωB97X-D3(BJ) relaxation of a complex, its vibrations, and single points in four functionals, in PySCF (10 atoms): 806 s on 8 vCPUs (Intel Xeon).", "CCSD(T) in a triple-zeta basis, and MP2 in that and a quadruple-zeta one, in PySCF (10 atoms): 1,668 s on 16 vCPUs (AMD EPYC).", "CCSD(T) in a triple-zeta basis, and MP2 in that and a quadruple-zeta one, in PySCF, 2 runs (5 atoms): 209 to 261 s each on 8 vCPUs (AMD EPYC).", "CCSD(T) in a triple-zeta basis, and MP2 in that and a quadruple-zeta one, in PySCF, 2 runs (5 atoms): 50 to 63 s each on 4 vCPUs (AMD EPYC)."]}